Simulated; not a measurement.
{"material": "R-3m RbSmSe₂(10-14) on Fm-3m Mg₂Si(110)", "family": "junctions of semiconductors and insulators", "design": {"substrate": "Mg2Si", "film": "RbSmSe2", "fit": 1}, "method": "One abrupt interface between two stoichiometric slabs in vacuum, at 0 K, with the film strained to the substrate. Each crystal was relaxed beforehand in r²SCAN+rVV10 in VASP. The learned potential PET-MAD ranked its faces and endings, and with D3 chose the arrangement, and but for a ferromagnet set the film's thinning and inner displacements and each slab's far face, which DFT holds as they are. r²SCAN+rVV10 in our DFT code (PAW, 480 eV, dipole correction) relaxed up to 6 Å on each side of the interface, and the same atoms of each slab alone, for up to three pairs of endings. The values are those of the pair with the highest work of separation less what its two cuts cost in the potential. Band edges are those of the unstrained bulk crystals in HSE06, plus any spin–orbit shift from r²SCAN in VASP, lined up by the atoms' potentials in each slab's middle, and followed to the interface along any field there.", "check_against_measurements": {"summary": "The valence offsets were compared with published measurements on 103 pairs, whatever face was measured, and the conduction offsets on 40, many of them derived from measured gaps. They were 0.91 and 0.93 eV off (root mean square). Half of the valence offsets were within 0.38 eV, but 19 missed by over 1 eV, and the worst by 3.9 eV. Sorted afterwards, those with a face that is said to be made neutral by a partly filled plane, or with a warning of a field, did no better than predicting no change, and those with a gap of over 6 eV were about 1.2 eV off. The work and the dipole are unchecked. About a fifth of the library was added after this comparison: most of its magnets, ordered alloys and semimetals, every crystal of over 24 atoms, and those with Pr, Nd or a noble gas.", "properties": {"valence offset": {"bar": "missed, with a mean error in a change of 0.92 eV, against a bar of 0.35 and 1.76 for predicting no change", "least_change_taken_as_resolved": "0.95 eV"}, "conduction offset": {"bar": "missed, with a mean error in a change of 0.70 eV, against a bar of 0.35 and 1.42 for predicting no change", "least_change_taken_as_resolved": "0.95 eV"}}}, "known_limit": "Where our DFT code holds a lanthanide's 4f shell in the core, it uses pslibrary's PAW files with an added f projector. That projector was set by agreement with VASP, so a repeat in VASP isn't wholly independent. Our DFT code often warns that a k-mesh, which is shifted off Γ, lacks the crystal's symmetry. For 107 bulk crystals with that warning, the HSE06 gaps were within 0.1 eV of VASP's. Its effect on the slabs is untested.", "warnings": ["The 4f electrons of Sm are held in the core, as for a trivalent atom.", "Nothing tests whether the two crystals would react, or whether this interface could be grown. Other faces, endings or oxygen contents can give very different values."], "substrate": {"formula": "Mg2Si", "space_group": "Fm-3m", "lattice_lengths_A": [6.322, 6.322, 6.322], "face": "(110)", "cells_in_the_ending": 1, "outer_planes_before_relaxing": "Mg₂Si, Mg₂Si at 2.2 Å", "hse06_gap_eV": 0.54, "spin_orbit_coupling_included": false, "bare_ionisation_energy_eV": 4.21, "bare_electron_affinity_eV": 3.67}, "film": {"formula": "RbSmSe2", "space_group": "R-3m", "lattice_lengths_A": [4.289, 4.289, 23.726], "face": "(10-14)", "cells_in_the_ending": 1, "outer_planes_before_relaxing": "RbSmSe, Se at 0.4 Å", "hse06_gap_eV": 2.51, "spin_orbit_coupling_included": true, "bare_ionisation_energy_eV": 4.72, "bare_electron_affinity_eV": 2.21}, "fit": "3 cells of RbSmSe₂(10-14) on 4 of Mg₂Si(110), with [20-2-1] along [1-10], in 113.0 Å² and 192 atoms; the film is strained by −1.7% and −4.2% in the plane and +1.2% along its normal", "values": {"valence_offset_eV": -2.0, "conduction_offset_eV": -0.03, "work_of_separation_J_per_m2": 0.8, "shortest_distance_across_A": 2.72, "interface_dipole_eV": -1.49, "alignment": "between types I and II, as the two conduction edges are nearly level"}, "standard_errors": {}, "definitions": {"valence_offset_eV": "The film's valence edge less the substrate's.", "conduction_offset_eV": "The film's conduction edge less the substrate's.", "work_of_separation_J_per_m2": "The energy to part the interface into two relaxed slabs, with the film still strained.", "shortest_distance_across_A": "The shortest distance between an atom of the substrate and one of the film.", "interface_dipole_eV": "How far joining raises the film's levels against the substrate's, from where a common vacuum level puts them."}, "search": ["the learned potential PET-MAD, with D3's dispersion, relaxed 32 placings, and has a work of separation of 0.92 J/m² for this one", "Mg₂Si ends, before relaxing and in one cell of its face, in Mg₂Si, Mg₂Si at 2.2 Å", "RbSmSe₂ ends, before relaxing and in one cell of its face, in RbSmSe, Se at 0.4 Å", "the potential has no spin, and was given Y in place of Sm"], "other_endings": [], "bonding": "shortest distance across 2.72 Å (Se–Mg, the film's atom first); contacts within 1.17 times their covalent radii and 0.7 Å of both atoms' shortest: Se–Mg 5.3 per nm² at 2.72–2.90 Å, Sm–Si 1.8 per nm² at 2.88 Å, Rb–Si 1.8 per nm² at 3.30 Å", "structure": {"cell_A": [[8.94, 0.0, 0.0], [0.0, 12.644, 0.0], [0.0, 0.0, 53.76]], "symbols": "Mg Mg Si Mg Mg Si Mg Mg Si Mg Mg Si Mg Mg Si Mg Mg Si Mg Mg Si Mg Mg Si Mg Mg Si Mg Mg Si Mg Mg Si Mg Mg Si Mg Mg Si Mg Mg Si Mg Mg Si Mg Mg Si Mg Mg Si Mg Mg Si Mg Mg Si Mg Mg Si Mg Mg Si Mg Mg Si Mg Mg Si Mg Mg Si Mg Mg Si Mg Mg Si Mg Mg Si Mg Mg Si Mg Mg Si Mg Mg Si Mg Mg Si Mg Mg Si Mg Mg Si Mg Mg Si Mg Mg Si Mg Mg Si Mg Mg Si Mg Mg Si Mg Mg Si Mg Mg Si Se Rb Sm Se Se Rb Sm Se Se Rb Sm Se Se Rb Sm Se Se Rb Sm Se Se Rb Sm Se Se Rb Sm Se Se Rb Sm Se Se Rb Sm Se Se Rb Sm Se Se Rb Sm Se Se Rb Sm Se Se Rb Sm Se Se Rb Sm Se Se Rb Sm Se Se Rb Sm Se Se Rb Sm Se Se Rb Sm Se", "substrate_atoms": 120, "positions_from_the_learned_potential_A": [[8.94, 4.61, 7.52], [8.94, 1.7, 7.52], [2.23, 3.16, 7.4], [2.24, 1.61, 9.64], [2.24, 4.72, 9.64], [0.0, 0.0, 9.62], [0.0, 4.74, 11.89], [0.0, 1.58, 11.89], [2.24, 3.16, 11.89], [2.24, 1.58, 14.13], [2.24, 4.74, 14.13], [0.0, 0.0, 14.13], [0.0, 4.74, 16.36], [0.0, 1.58, 16.36], [2.24, 3.16, 16.36], [2.24, 1.58, 18.6], [2.24, 4.74, 18.6], [0.0, 0.0, 18.6], [0.0, 4.74, 20.83], [0.0, 1.58, 20.83], [2.24, 3.16, 20.83], [2.22, 1.54, 23.03], [2.22, 4.78, 23.03], [8.94, 12.6, 23.01], [0.01, 4.77, 25.22], [0.01, 1.56, 25.22], [2.22, 3.16, 25.2], [2.2, 1.62, 27.42], [2.2, 4.7, 27.42], [0.01, 0.07, 27.4], [8.94, 10.93, 7.52], [8.94, 8.03, 7.52], [2.23, 9.48, 7.4], [2.24, 7.93, 9.64], [2.24, 11.04, 9.64], [0.0, 6.32, 9.62], [0.0, 11.06, 11.89], [0.0, 7.9, 11.89], [2.24, 9.48, 11.89], [2.24, 7.9, 14.13], [2.24, 11.06, 14.13], [0.0, 6.32, 14.13], [0.0, 11.06, 16.36], [0.0, 7.9, 16.36], [2.24, 9.48, 16.36], [2.24, 7.9, 18.6], [2.24, 11.06, 18.6], [0.0, 6.32, 18.6], [0.0, 11.06, 20.83], [0.0, 7.9, 20.83], [2.24, 9.48, 20.83], [2.23, 7.92, 23.11], [2.23, 11.05, 23.11], [8.94, 6.36, 23.01], [8.94, 11.08, 25.35], [8.94, 7.89, 25.35], [2.24, 9.48, 25.48], [2.25, 7.66, 27.63], [2.26, 11.3, 27.63], [0.01, 6.25, 27.4], [4.47, 4.61, 7.52], [4.47, 1.7, 7.52], [6.7, 3.16, 7.4], [6.71, 1.61, 9.64], [6.71, 4.72, 9.64], [4.47, 0.0, 9.62], [4.47, 4.74, 11.89], [4.47, 1.58, 11.89], [6.71, 3.16, 11.89], [6.71, 1.58, 14.13], [6.71, 4.74, 14.13], [4.47, 0.0, 14.13], [4.47, 4.74, 16.36], [4.47, 1.58, 16.36], [6.71, 3.16, 16.36], [6.71, 1.58, 18.6], [6.71, 4.74, 18.6], [4.47, 0.0, 18.6], [4.47, 4.74, 20.83], [4.47, 1.58, 20.83], [6.71, 3.16, 20.83], [6.71, 1.54, 23.03], [6.71, 4.77, 23.03], [4.47, 12.61, 23.02], [4.46, 4.71, 25.18], [4.46, 1.62, 25.18], [6.72, 3.16, 25.2], [6.74, 1.62, 27.41], [6.74, 4.7, 27.41], [4.45, 0.17, 27.36], [4.47, 10.93, 7.52], [4.47, 8.03, 7.52], [6.7, 9.48, 7.4], [6.71, 7.93, 9.64], [6.71, 11.04, 9.64], [4.47, 6.32, 9.62], [4.47, 11.06, 11.89], [4.47, 7.9, 11.89], [6.71, 9.48, 11.89], [6.71, 7.9, 14.13], [6.71, 11.06, 14.13], [4.47, 6.32, 14.13], [4.47, 11.06, 16.36], [4.47, 7.9, 16.36], [6.71, 9.48, 16.36], [6.71, 7.9, 18.6], [6.71, 11.06, 18.6], [4.47, 6.32, 18.6], [4.47, 11.06, 20.83], [4.47, 7.9, 20.83], [6.71, 9.48, 20.83], [6.71, 7.92, 23.11], [6.7, 11.04, 23.11], [4.47, 6.35, 23.02], [4.47, 11.08, 25.34], [4.47, 7.89, 25.34], [6.69, 9.48, 25.48], [6.67, 7.66, 27.65], [6.68, 11.3, 27.64], [4.45, 6.16, 27.36], [2.33, 1.0, 46.33], [8.64, 11.54, 46.36], [4.1, 11.54, 45.8], [6.07, 9.43, 45.81], [4.12, 11.54, 43.05], [1.54, 9.43, 42.97], [6.09, 9.43, 42.92], [7.97, 11.54, 42.69], [5.95, 0.97, 40.01], [3.41, 11.56, 39.8], [7.88, 11.56, 39.8], [0.86, 9.51, 39.58], [7.84, 11.51, 36.83], [5.29, 9.45, 36.61], [0.83, 9.45, 36.61], [2.75, 11.61, 36.4], [0.73, 1.09, 33.73], [7.1, 11.62, 33.57], [2.61, 11.61, 33.51], [4.55, 9.48, 33.41], [2.55, 11.51, 30.58], [0.04, 9.48, 30.2], [4.53, 9.48, 30.67], [6.43, 11.47, 30.31], [2.33, 5.22, 46.33], [8.64, 3.11, 46.36], [4.1, 3.11, 45.8], [6.07, 1.0, 45.81], [4.12, 3.11, 43.05], [1.54, 1.0, 42.97], [6.09, 1.0, 42.92], [7.97, 3.11, 42.69], [5.95, 5.19, 40.01], [3.41, 3.13, 39.8], [7.88, 3.13, 39.8], [0.86, 1.08, 39.58], [7.84, 3.08, 36.83], [5.29, 1.03, 36.61], [0.83, 1.02, 36.61], [2.75, 3.18, 36.4], [0.73, 5.22, 33.73], [7.08, 3.15, 33.38], [2.68, 3.16, 33.6], [4.52, 1.09, 33.07], [2.55, 3.16, 29.77], [8.93, 1.06, 30.51], [4.49, 0.93, 30.09], [6.41, 3.16, 29.67], [2.33, 9.43, 46.33], [8.64, 7.32, 46.36], [4.1, 7.33, 45.8], [6.07, 5.22, 45.81], [4.12, 7.32, 43.05], [1.54, 5.22, 42.97], [6.09, 5.21, 42.92], [7.97, 7.32, 42.69], [5.95, 9.4, 40.01], [3.41, 7.35, 39.8], [7.88, 7.34, 39.8], [0.86, 5.29, 39.58], [7.84, 7.29, 36.83], [5.29, 5.24, 36.61], [0.83, 5.24, 36.61], [2.75, 7.4, 36.4], [0.71, 9.48, 33.71], [7.09, 7.34, 33.57], [2.61, 7.35, 33.51], [4.52, 5.22, 33.07], [2.55, 7.46, 30.58], [8.94, 5.26, 30.51], [4.49, 5.39, 30.09], [6.42, 7.49, 30.32]], "relaxed_positions_A": [[8.94, 4.61, 7.52], [8.94, 1.7, 7.52], [2.23, 3.16, 7.4], [2.24, 1.61, 9.64], [2.24, 4.72, 9.64], [0.0, 0.0, 9.62], [0.0, 4.74, 11.89], [0.0, 1.58, 11.89], [2.24, 3.16, 11.89], [2.24, 1.58, 14.13], [2.24, 4.74, 14.13], [0.0, 0.0, 14.13], [0.0, 4.74, 16.36], [0.0, 1.58, 16.36], [2.24, 3.16, 16.36], [2.24, 1.58, 18.6], [2.24, 4.74, 18.6], [0.0, 0.0, 18.6], [0.0, 4.74, 20.83], [0.0, 1.58, 20.83], [2.24, 3.16, 20.83], [2.23, 1.55, 23.04], [2.23, 4.78, 23.04], [8.94, 12.6, 23.03], [0.01, 4.76, 25.22], [0.01, 1.56, 25.22], [2.22, 3.16, 25.24], [2.19, 1.62, 27.46], [2.19, 4.7, 27.46], [0.02, 0.07, 27.43], [8.94, 10.93, 7.52], [8.94, 8.03, 7.52], [2.23, 9.48, 7.4], [2.24, 7.93, 9.64], [2.24, 11.04, 9.64], [0.0, 6.32, 9.62], [0.0, 11.06, 11.89], [0.0, 7.9, 11.89], [2.24, 9.48, 11.89], [2.24, 7.9, 14.13], [2.24, 11.06, 14.13], [0.0, 6.32, 14.13], [0.0, 11.06, 16.36], [0.0, 7.9, 16.36], [2.24, 9.48, 16.36], [2.24, 7.9, 18.6], [2.24, 11.06, 18.6], [0.0, 6.32, 18.6], [0.0, 11.06, 20.83], [0.0, 7.9, 20.83], [2.24, 9.48, 20.83], [2.24, 7.91, 23.1], [2.24, 11.05, 23.1], [8.94, 6.37, 23.03], [8.93, 11.08, 25.36], [8.93, 7.89, 25.36], [2.25, 9.48, 25.49], [2.25, 7.66, 27.59], [2.25, 11.3, 27.59], [0.02, 6.25, 27.43], [4.47, 4.61, 7.52], [4.47, 1.7, 7.52], [6.7, 3.16, 7.4], [6.71, 1.61, 9.64], [6.71, 4.72, 9.64], [4.47, 0.0, 9.62], [4.47, 4.74, 11.89], [4.47, 1.58, 11.89], [6.71, 3.16, 11.89], [6.71, 1.58, 14.13], [6.71, 4.74, 14.13], [4.47, 0.0, 14.13], [4.47, 4.74, 16.36], [4.47, 1.58, 16.36], [6.71, 3.16, 16.36], [6.71, 1.58, 18.6], [6.71, 4.74, 18.6], [4.47, 0.0, 18.6], [4.47, 4.74, 20.83], [4.47, 1.58, 20.83], [6.71, 3.16, 20.83], [6.71, 1.55, 23.04], [6.71, 4.77, 23.04], [4.47, 12.61, 23.04], [4.46, 4.71, 25.2], [4.46, 1.61, 25.2], [6.72, 3.16, 25.23], [6.75, 1.62, 27.43], [6.75, 4.7, 27.43], [4.45, 0.15, 27.4], [4.47, 10.93, 7.52], [4.47, 8.03, 7.52], [6.7, 9.48, 7.4], [6.71, 7.93, 9.64], [6.71, 11.04, 9.64], [4.47, 6.32, 9.62], [4.47, 11.06, 11.89], [4.47, 7.9, 11.89], [6.71, 9.48, 11.89], [6.71, 7.9, 14.13], [6.71, 11.06, 14.13], [4.47, 6.32, 14.13], [4.47, 11.06, 16.36], [4.47, 7.9, 16.36], [6.71, 9.48, 16.36], [6.71, 7.9, 18.6], [6.71, 11.06, 18.6], [4.47, 6.32, 18.6], [4.47, 11.06, 20.83], [4.47, 7.9, 20.83], [6.71, 9.48, 20.83], [6.7, 7.92, 23.11], [6.7, 11.05, 23.11], [4.47, 6.35, 23.04], [4.48, 11.08, 25.34], [4.48, 7.89, 25.34], [6.69, 9.48, 25.53], [6.69, 7.66, 27.68], [6.69, 11.31, 27.68], [4.45, 6.17, 27.4], [2.27, 1.01, 46.47], [8.58, 11.55, 46.5], [4.04, 11.55, 45.95], [6.01, 9.44, 45.95], [4.06, 11.54, 43.19], [1.48, 9.44, 43.11], [6.02, 9.43, 43.06], [7.91, 11.55, 42.84], [5.89, 0.98, 40.16], [3.34, 11.57, 39.94], [7.82, 11.56, 39.94], [0.8, 9.51, 39.73], [7.78, 11.51, 36.97], [5.23, 9.46, 36.76], [0.77, 9.46, 36.76], [2.69, 11.62, 36.54], [0.66, 1.09, 33.84], [7.09, 11.6, 33.64], [2.6, 11.61, 33.57], [4.57, 9.48, 33.47], [2.51, 11.52, 30.66], [0.06, 9.48, 30.18], [4.54, 9.48, 30.65], [6.49, 11.49, 30.39], [2.27, 5.23, 46.47], [8.58, 3.12, 46.5], [4.04, 3.12, 45.95], [6.01, 1.01, 45.95], [4.06, 3.12, 43.19], [1.48, 1.01, 43.11], [6.02, 1.0, 43.06], [7.91, 3.12, 42.84], [5.89, 5.19, 40.16], [3.34, 3.14, 39.94], [7.82, 3.14, 39.94], [0.8, 1.08, 39.73], [7.78, 3.09, 36.97], [5.23, 1.03, 36.76], [0.77, 1.03, 36.76], [2.69, 3.19, 36.54], [0.66, 5.22, 33.84], [7.08, 3.16, 33.43], [2.66, 3.16, 33.66], [4.56, 1.08, 33.22], [2.53, 3.16, 29.9], [8.94, 1.07, 30.57], [4.51, 0.94, 30.17], [6.46, 3.16, 29.71], [2.27, 9.44, 46.47], [8.58, 7.33, 46.5], [4.04, 7.33, 45.95], [6.01, 5.22, 45.95], [4.06, 7.33, 43.19], [1.48, 5.22, 43.11], [6.02, 5.22, 43.06], [7.91, 7.33, 42.84], [5.89, 9.41, 40.16], [3.34, 7.35, 39.94], [7.82, 7.35, 39.94], [0.8, 5.3, 39.73], [7.78, 7.3, 36.97], [5.23, 5.25, 36.76], [0.77, 5.24, 36.76], [2.69, 7.41, 36.54], [0.65, 9.48, 33.82], [7.09, 7.36, 33.64], [2.6, 7.36, 33.57], [4.56, 5.24, 33.23], [2.51, 7.44, 30.66], [8.94, 5.25, 30.57], [4.51, 5.38, 30.17], [6.49, 7.47, 30.39]], "largest_force_eV_per_A": 0.027}, "notes_on_the_results": {"warnings": ["In the slab of RbSmSe₂, the elements' potentials have shifted from the bulk's by amounts that differ by 0.33 eV, and their mean places its edges."]}, "run_times": ["structure search with the learned potential PET-MAD and D3 (192 atoms): 296 s on 16 vCPUs (AMD EPYC).", "r²SCAN+rVV10 potentials and edges of a bulk crystal in our DFT code, 2 runs (3 to 4 atoms): 5 s each on 16 vCPUs (AMD EPYC).", "HSE06 band edges of a bulk crystal in our DFT code (3 atoms): 7 s on 16 vCPUs (AMD EPYC).", "HSE06 band edges of a bulk crystal in our DFT code (4 atoms): 21 s on 16 vCPUs (AMD EPYC).", "r²SCAN+rVV10 relaxation of a slab in our DFT code, 3 runs (72 to 192 atoms): 53 to 818 s each on 16 vCPUs (AMD EPYC, Intel Xeon).", "r²SCAN+rVV10 single point of a slab in our DFT code, 3 runs (72 to 192 atoms): 38 to 386 s each on 16 vCPUs (AMD EPYC, Intel Xeon)."]}